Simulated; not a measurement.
{"series": "Core-level shifts of Mo in bulk 2H-WS₂", "what_changes": "its site, its partner and the charge", "about": "These values are gathered from the members' own records, and the series may have further members that aren't given here. A pair of members is compared in the methods that have both. The methods disagree on it if two put it in opposite orders, each by more than any stated margin, and it's otherwise too close to tell if one is within that margin. Signs are counted likewise. A percentage is null where the mean size is within the margin. Agreement between methods doesn't show that they're right.", "quantities": [{"quantity": "its Mo 3d shift, against the line of Mo_W(0) in the same crystal, in eV", "methods_and_checks": ["Each is a ΔSCF shift in VASP, with a whole core hole, on r²SCAN's structure in a cell of 120 sites, and is positive for a higher binding energy. A small v is a vacancy. This method missed its lab check: r²SCAN's shifts of hosts' atoms were a mean 56% off those measured for the same bonds at surfaces, at interfaces and in films, mostly too large at charged defects and too small at neutral ones, and its shifts of guests were 89% off. That of Si–H in silicon had the wrong sign, and no metal's line was checked. In our test on one pair of gas molecules, the frozen core of this PAW file for Mo made the Mo 3d shift 7% larger than all-electron ΔSCF's in PySCF."], "members": [{"member": "C_S–Mo_W(0)", "note": "The Mo has 1 C at 2.02 Å and 5 S at 2.41 to 2.43 Å.", "r²SCAN": -0.17, "HSE06": -0.15, "PBEsol": -0.17}, {"member": "Cl_S–Mo_W(+1)", "note": "The Mo has 5 S at 2.39 to 2.40 Å and 1 Cl at 2.46 Å.", "r²SCAN": 0.64, "HSE06": 0.67, "PBEsol": 0.62}, {"member": "Mo_W–H_i(+1)", "note": "The Mo has 6 S at 2.40 Å.", "r²SCAN": 0.43, "HSE06": 0.44, "PBEsol": 0.41}, {"member": "Mo_W–H_i(-1)", "note": "The Mo has 6 S at 2.37 to 2.73 Å.", "r²SCAN": -1.22, "HSE06": -1.35, "PBEsol": -1.12}, {"member": "Mo_W–v_S(0)", "note": "The Mo has 5 S at 2.37 to 2.40 Å and 2 W at 3.03 Å.", "r²SCAN": -0.1, "HSE06": -0.07, "PBEsol": -0.1}], "agreement": {"margin": 0.1, "all methods": {"on_each_member's_sign": {"agree": 4, "disagree": 0, "too_close_to_tell": 1}, "on_each_pair's_order": {"agree": 9, "disagree": 0, "too_close_to_tell": 1}}, "HSE06 against r²SCAN": {"on_each_member's_sign": {"agree": 4, "disagree": 0, "too_close_to_tell": 1}, "on_each_pair's_order": {"agree": 9, "disagree": 0, "too_close_to_tell": 1}, "mean_difference": -0.008, "mean_absolute_difference_as_percent_of_the_mean_size": 8.6, "mean_absolute_difference_in_changes_between_members_as_percent_of_their_mean_size": 7.9}, "PBEsol against r²SCAN": {"on_each_member's_sign": {"agree": 4, "disagree": 0, "too_close_to_tell": 1}, "on_each_pair's_order": {"agree": 9, "disagree": 0, "too_close_to_tell": 1}, "mean_difference": 0.012, "mean_absolute_difference_as_percent_of_the_mean_size": 5.5, "mean_absolute_difference_in_changes_between_members_as_percent_of_their_mean_size": 6.0}}}]}